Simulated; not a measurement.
{"formula": "Ce(NH3)3Cl3", "space_group": "P-1", "property": "magnetic ground state among collinear orders", "method": {"name": "r²SCAN+rVV10", "program": "dft", "known_error": "On compounds of Ce, Yb and the actinides in our tests, it told rightly whether a magnet has a net moment or is an antiferromagnet in 29 of 41, and gave moments to 30 of 43 that have no magnetic order. Its competing phases and elements may have used any of our builds. Put on one zero, their energies agreed within 0.13 meV per atom in nine of ten, but about one magnetic run in fifty ended in another state."}, "notes": ["The moments are spins alone, and a site's is that within a sphere whose radius is about 0.4 of its atom's shortest bond.", "A label such as Ce1 counts that element's sites, in the structure's order.", "r²SCAN leaves the 4f electron of trivalent Ce at the Fermi level, which can make an insulator a metal. A partly filled 4f shell has several states in r²SCAN, and a calculation can end in one that is up to 0.1 eV per atom above the lowest.", "The moment on Ce is the spin alone, without the orbital moment, which opposes the spin and is usually larger."], "caution": "Some of these results are doubtful; see the notes after them.", "values": {"magnetic_order": "ferromagnetic", "kind_of_order_is_decided_in_this_method": false, "net_moment_μB_per_formula_unit": 1.0, "magnetisation_T": 0.055, "site_moments_μB": {"Ce1": 0.98, "Ce2": 0.98}}, "structure": {"cell": {"a": 5.901, "b": 7.237, "c": 9.955, "alpha": 85.68, "beta": 86.42, "gamma": 86.08}, "sites": [["Ce", "1a", 0, 0, 0], ["Ce", "1h", 0.5, 0.5, 0.5], ["N", "2i", 0.2057, 0.9922, 0.761], ["N", "2i", 0.1999, 0.6809, 0.0727], ["N", "2i", 0.2304, 0.2774, 0.4114], ["H", "2i", 0.0676, 0.2869, 0.4524], ["H", "2i", 0.1042, 0.0548, 0.6895], ["H", "2i", 0.0967, 0.605, 0.1383], ["H", "2i", 0.2192, 0.2945, 0.3091], ["H", "2i", 0.2403, 0.8577, 0.7379], ["H", "2i", 0.348, 0.6892, 0.1184], ["H", "2i", 0.285, 0.1413, 0.4289], ["H", "2i", 0.3565, 0.0539, 0.7514], ["H", "2i", 0.241, 0.6018, -0.0069], ["Cl", "2i", 0.261, 0.8111, 0.3978], ["Cl", "2i", 0.2451, 0.5073, 0.7384], ["Cl", "2i", 0.3249, 0.1994, 0.0877]], "relaxed_in": "r²SCAN+rVV10", "starting_structure": "a guess, made by putting other elements into another crystal's structure, and relaxing or resizing it with learned potentials"}, "ground_state": {"method": "r²SCAN+rVV10", "program": "dft", "energy_above_hull_meV_per_atom": 8}, "notes_on_the_results": {"notes": ["The lowest orders that were compared lie within 1 meV per magnetic atom of each other, so in this method the crystal would order only below about 10 K, if at all, unless other pairs of spins couple more strongly.", "The crystal lies 8 meV per atom above another structure of this formula, one built by analogy with a form of InN₃H₉Cl₃, in space group P1.", "The magnetic order is undecided, since the lowest states are too close to rank with confidence. One of them has opposed spins and no net moment, and the values are for another.", "This is the lowest state found from 13 collinear starts. With the full k-points, and relaxed only where that promised a gain, the best other state, in which the share of pairs that are opposed is all of Ce1–Ce1 at 5.90 Å, all of Ce1–Ce2 at 6.59 Å, none at 6.78 Å and all of Ce1–Ce1 at 7.24 Å, lies within 0.1 meV per Ce of it.", "Beside the open 4f shell of trivalent Ce, the gap in r²SCAN+rVV10 usually opens at the 4f levels, and one of this size was typically a third of HSE06's in our tests."]}}